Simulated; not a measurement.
{"material": "Pnma Sb₂Se₃(100) on F-43m SiGe(110)", "family": "junctions of semiconductors and insulators", "design": {"substrate": "SiGe", "film": "Sb2Se3", "fit": 1}, "method": "One abrupt interface between two stoichiometric slabs in vacuum, at 0 K, with the film strained to the substrate. Indices are on the axes of each space group's standard setting. Each crystal was relaxed beforehand in r²SCAN+rVV10 in VASP. The learned potential PET-MAD ranked its faces and endings, and with D3 chose the arrangement, and but for magnetic metals and some other magnets set the film's thinning and inner displacements and each slab's far face, which DFT holds as they are. r²SCAN+rVV10 in our DFT code (PAW, 480 eV, dipole correction) relaxed up to 6 Å on each side of the interface, and the same atoms of each slab alone, for up to three pairs of endings. The values are those of the pair with the highest work of separation less the cost of its two cuts, which is the potential's less what the bare slabs gain in DFT. Band edges are those of the unstrained bulk crystals in HSE06, plus any spin–orbit shift from r²SCAN in VASP, lined up by the atoms' potentials in each slab's middle, and followed to the interface along any field there.", "check_against_measurements": {"summary": "The valence offsets were compared with published measurements on 103 pairs, whatever face was measured, and the conduction offsets on 40, many of them derived from measured gaps. They were 0.91 and 0.93 eV off (root mean square). Half of the valence offsets were within 0.38 eV, but 19 missed by over 1 eV, and the worst by 3.9 eV. Sorted afterwards, those with a face that is said to be made neutral by a partly filled plane, or with a warning of a field, did no better than predicting no change, and those with a gap of over 6 eV were about 1.2 eV off. The work and the dipole are unchecked. About a fifth of the library was added after this comparison: most of its magnets, ordered alloys and semimetals, every crystal of over 24 atoms, and those with Pr, Nd or a noble gas.", "properties": {"valence offset": {"bar": "missed, with a mean error in a change of 0.92 eV, against a bar of 0.35 and 1.76 for predicting no change", "least_change_taken_as_resolved": "0.95 eV"}, "conduction offset": {"bar": "missed, with a mean error in a change of 0.70 eV, against a bar of 0.35 and 1.42 for predicting no change", "least_change_taken_as_resolved": "0.95 eV"}}}, "known_limit": "Our DFT code often warns that a k-mesh, which is shifted off Γ, lacks the crystal's symmetry. For 107 bulk crystals with that warning, the HSE06 gaps were within 0.1 eV of VASP's. Its effect on the slabs is untested.", "warnings": ["Nothing tests how far the two crystals would react in time, or whether this interface could be grown. Other faces, endings or oxygen contents can give very different values."], "caution": "Some of these results are doubtful; see the notes after them.", "substrate": {"formula": "SiGe", "space_group": "F-43m", "lattice_lengths_A": [5.53, 5.53, 5.53], "face": "(110)", "cells_in_the_ending": 1, "outer_planes_before_relaxing": "SiGe, SiGe at 2.0 Å", "on_the_relaxed_bare_face": "each element's outermost atom lies at a depth of 0.0 Å for Ge and 0.8 Å for Si", "hse06_gap_eV": 1.01, "r2scan_rvv10_gap_without_spin_orbit_coupling_eV": 0.72, "spin_orbit_coupling_included": true, "bare_ionisation_energy_eV": 5.11, "bare_electron_affinity_eV": 4.1}, "film": {"formula": "Sb2Se3", "space_group": "Pnma", "lattice_lengths_A": [11.993, 3.991, 11.636], "face": "(100)", "cells_in_the_ending": 1, "outer_planes_before_relaxing": "Se, SbSe at 0.9 Å, SbSe at 2.0 Å, SbSe at 3.0 Å", "on_the_relaxed_bare_face": "each element's outermost atom lies at a depth of 0.0 Å for Se and 1.0 Å for Sb", "note": "The lattice lengths are the unstrained crystal's, and the bare levels the strained film's.", "hse06_gap_eV": 1.34, "r2scan_rvv10_gap_without_spin_orbit_coupling_eV": 1.12, "spin_orbit_coupling_included": true, "bare_ionisation_energy_eV": 5.47, "bare_electron_affinity_eV": 4.13}, "fit": "1 cell of Sb₂Se₃(100) on 2 of SiGe(110), with [010] along [1-10], in 43.3 Å² and 92 atoms; the film is strained by −2.0% and −4.9% in the plane and +4.4% along its normal", "values": {"valence_offset_eV": -0.9, "conduction_offset_eV": -0.57, "work_of_separation_J_per_m2": 0.96, "shortest_distance_across_A": 2.32, "interface_dipole_eV": -0.54, "alignment": "staggered (type II), with the lower conduction edge in Sb₂Se₃ and the higher valence edge in SiGe"}, "standard_errors": {}, "definitions": {"valence_offset_eV": "The film's valence edge less the substrate's.", "conduction_offset_eV": "The film's conduction edge less the substrate's.", "work_of_separation_J_per_m2": "The energy to part the interface into two relaxed slabs, with the film still strained.", "shortest_distance_across_A": "The shortest distance between an atom of the substrate and one of the film.", "interface_dipole_eV": "How far joining raises the film's levels against the substrate's, from where a common vacuum level puts them."}, "search": ["the learned potential PET-MAD, with D3's dispersion, relaxed 32 placings, and has a work of separation of 0.94 J/m² for this one", "SiGe ends, before relaxing and in one cell of its face, in SiGe, SiGe at 2.0 Å", "Sb₂Se₃ ends, before relaxing and in one cell of its face, in Se, SbSe at 0.9 Å, SbSe at 2.0 Å, SbSe at 3.0 Å", "the far face of SiGe, away from the interface, is capped with hydrogen, which the count of atoms includes"], "other_endings": [], "bonding": "shortest distance across 2.32 Å (Se–Si, the film's atom first); contacts within 1.17 times their covalent radii and 0.7 Å of both atoms' shortest: Se–Si 2.3 per nm² at 2.32 Å, Se–Ge 2.3 per nm² at 2.41 Å, Sb–Si 2.3 per nm² at 2.66 Å", "structure": {"cell_A": [[3.911, 0.0, 0.0], [0.0, 11.061, 0.0], [0.0, 0.0, 64.0]], "symbols": "Ge Si Ge Si Ge Si Ge Si Ge Si Ge Si Ge Si Ge Si Ge Si Ge Si Ge Si Ge Si H H Ge Si Ge Si Ge Si Ge Si Ge Si Ge Si Ge Si Ge Si Ge Si Ge Si Ge Si Ge Si H H Se Sb Se Se Sb Sb Se Se Sb Se Se Sb Se Se Sb Sb Se Se Sb Se Se Sb Se Se Sb Sb Se Se Sb Se Se Sb Se Se Sb Sb Se Se Sb Se", "substrate_atoms": 52, "positions_from_the_learned_potential_A": [[1.96, 2.75, 8.91], [0.01, 1.4, 8.89], [0.01, 0.0, 10.83], [1.96, 4.15, 10.83], [1.96, 2.77, 12.78], [0.0, 1.38, 12.78], [0.0, 0.0, 14.74], [1.96, 4.15, 14.74], [1.96, 2.77, 16.69], [0.0, 1.38, 16.69], [0.0, 5.53, 18.65], [1.96, 4.15, 18.65], [1.96, 2.77, 20.6], [0.0, 1.38, 20.6], [0.0, 0.0, 22.56], [1.96, 4.15, 22.56], [1.96, 2.77, 24.51], [0.0, 1.38, 24.51], [3.91, 11.05, 26.44], [1.95, 4.16, 26.47], [1.95, 2.86, 28.49], [3.9, 1.48, 28.31], [3.9, 10.92, 30.03], [1.95, 4.4, 30.37], [1.96, 3.64, 7.66], [0.01, 0.52, 7.69], [1.96, 8.28, 8.91], [0.01, 6.93, 8.89], [0.01, 5.53, 10.83], [1.96, 9.68, 10.83], [1.96, 8.3, 12.78], [0.0, 6.91, 12.78], [0.0, 5.53, 14.74], [1.96, 9.68, 14.74], [1.96, 8.3, 16.69], [0.0, 6.91, 16.69], [0.0, 11.06, 18.65], [1.96, 9.68, 18.65], [1.96, 8.3, 20.6], [0.0, 6.91, 20.6], [0.0, 5.53, 22.56], [1.96, 9.68, 22.56], [1.96, 8.3, 24.51], [0.0, 6.91, 24.51], [3.91, 5.53, 26.47], [1.95, 9.65, 26.51], [1.95, 8.17, 28.43], [3.9, 6.8, 28.51], [3.91, 5.8, 30.7], [1.94, 9.61, 30.35], [1.96, 9.17, 7.66], [0.01, 6.05, 7.69], [1.73, 6.45, 56.34], [3.69, 8.09, 55.37], [3.69, 3.38, 55.44], [1.73, 10.09, 54.09], [1.74, 4.68, 54.19], [3.68, 1.13, 53.14], [3.69, 7.03, 53.0], [1.73, 2.62, 52.0], [1.73, 8.92, 51.76], [3.69, 10.74, 50.9], [1.73, 5.21, 49.89], [3.69, 3.44, 49.07], [3.68, 8.05, 48.88], [1.73, 1.53, 47.85], [1.73, 6.71, 47.63], [3.69, 10.42, 46.89], [3.69, 4.52, 46.68], [1.74, 9.06, 45.64], [1.74, 2.61, 45.46], [3.69, 0.85, 44.64], [1.73, 6.38, 43.62], [3.69, 8.14, 42.81], [3.69, 3.54, 42.62], [1.73, 10.05, 41.58], [1.74, 4.88, 41.36], [3.68, 1.17, 40.63], [3.69, 7.07, 40.41], [1.73, 2.53, 39.39], [1.73, 8.97, 39.19], [3.69, 10.74, 38.38], [1.99, 5.06, 37.21], [0.15, 3.17, 36.4], [0.02, 8.17, 36.17], [1.92, 1.03, 35.42], [1.97, 6.66, 35.09], [0.05, 10.48, 34.13], [0.03, 4.56, 34.07], [1.94, 8.92, 32.56], [1.98, 3.05, 32.66], [0.02, 1.19, 32.01]], "relaxed_positions_A": [[1.96, 2.75, 8.91], [0.01, 1.4, 8.89], [0.01, 0.0, 10.83], [1.96, 4.15, 10.83], [1.96, 2.77, 12.78], [0.0, 1.38, 12.78], [0.0, 0.0, 14.74], [1.96, 4.15, 14.74], [1.96, 2.77, 16.69], [0.0, 1.38, 16.69], [0.0, 5.53, 18.65], [1.96, 4.15, 18.65], [1.96, 2.77, 20.6], [0.0, 1.38, 20.6], [0.0, 0.0, 22.56], [1.96, 4.15, 22.56], [1.96, 2.77, 24.51], [0.0, 1.38, 24.51], [3.91, 11.05, 26.44], [1.95, 4.16, 26.47], [1.95, 2.85, 28.49], [3.91, 1.48, 28.3], [3.9, 10.92, 30.01], [1.95, 4.38, 30.37], [1.96, 3.64, 7.66], [0.01, 0.52, 7.69], [1.96, 8.28, 8.91], [0.01, 6.93, 8.89], [0.01, 5.53, 10.83], [1.96, 9.68, 10.83], [1.96, 8.3, 12.78], [0.0, 6.91, 12.78], [0.0, 5.53, 14.74], [1.96, 9.68, 14.74], [1.96, 8.3, 16.69], [0.0, 6.91, 16.69], [0.0, 11.06, 18.65], [1.96, 9.68, 18.65], [1.96, 8.3, 20.6], [0.0, 6.91, 20.6], [0.0, 5.53, 22.56], [1.96, 9.68, 22.56], [1.96, 8.3, 24.51], [0.0, 6.91, 24.51], [3.91, 5.54, 26.48], [1.95, 9.66, 26.5], [1.95, 8.17, 28.41], [3.9, 6.8, 28.52], [3.9, 5.78, 30.71], [1.94, 9.61, 30.34], [1.96, 9.17, 7.66], [0.01, 6.05, 7.69], [1.79, 6.45, 56.37], [3.74, 8.09, 55.39], [3.74, 3.37, 55.47], [1.79, 10.09, 54.11], [1.79, 4.67, 54.21], [3.74, 1.13, 53.16], [3.75, 7.03, 53.02], [1.78, 2.62, 52.02], [1.78, 8.92, 51.79], [3.74, 10.73, 50.93], [1.79, 5.21, 49.91], [3.74, 3.44, 49.1], [3.74, 8.05, 48.91], [1.79, 1.53, 47.88], [1.79, 6.71, 47.66], [3.74, 10.41, 46.91], [3.74, 4.52, 46.71], [1.79, 9.06, 45.67], [1.79, 2.61, 45.49], [3.75, 0.85, 44.66], [1.79, 6.37, 43.64], [3.74, 8.14, 42.84], [3.75, 3.54, 42.65], [1.79, 10.05, 41.6], [1.79, 4.88, 41.38], [3.74, 1.16, 40.66], [3.75, 7.07, 40.44], [1.78, 2.52, 39.41], [1.79, 8.97, 39.22], [3.74, 10.73, 38.4], [1.98, 5.04, 37.17], [0.15, 3.19, 36.3], [0.02, 8.13, 36.28], [1.93, 1.03, 35.46], [1.97, 6.71, 35.11], [0.07, 10.53, 34.11], [0.04, 4.62, 34.01], [1.93, 8.95, 32.57], [1.98, 3.05, 32.67], [0.02, 1.2, 32.01]], "largest_force_eV_per_A": 0.027}, "notes_on_the_results": {"warnings": ["Alone, the slab of SiGe has states deep in its gap, as a face that isn't fully reconstructed does. Its bare levels, the dipole and the work may therefore be far from a real surface's, and so may the line-up where the crystals hardly bond."]}, "run_times": ["structure search with the learned potential PET-MAD and D3 (92 atoms): 216 s on 16 vCPUs (AMD EPYC).", "r²SCAN+rVV10 potentials and edges of a bulk crystal in our DFT code, 2 runs (2 to 20 atoms): 3 to 27 s each on 16 vCPUs (AMD EPYC).", "HSE06 band edges of a bulk crystal in our DFT code, 2 runs (2 to 20 atoms): 4 to 43 s each on 16 vCPUs (AMD EPYC).", "r²SCAN+rVV10 relaxation of a slab in our DFT code, 3 runs (40 to 92 atoms): 36 to 208 s each on 16 vCPUs (AMD EPYC).", "r²SCAN+rVV10 single point of a slab in our DFT code, 3 runs (40 to 92 atoms): 22 to 121 s each on 16 vCPUs (AMD EPYC, Intel Xeon)."]}